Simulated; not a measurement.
{"formula": "FrBa2Zn2F9", "space_group": "R3m", "property": "effective masses", "method": {"name": "r²SCAN without spin–orbit coupling or phonons, as the bare bands' conductivity masses, averaged over each edge's carriers at 300 K", "program": "The DFT code and BoltzTraP2 26.3.1"}, "notes": ["A carrier's mass is the harmonic mean over directions.", "The distance to the next band is the least at one k-point, among the states within 0.1 eV of the edge.", "Spin–orbit coupling on its heavy atoms can change the masses markedly.", "Values are capped at 50 mₑ. A heavier mass is only rough, and the interpolation's noise can make it far too light.", "Coordinates of k are in the reciprocal axes of the conventional cell.", "The remaining notes are on the crystal's structure and ground state.", "Nearly all the compounds of Fr from which the hull is built are copies of like elements' compounds, so a missing competing phase is likelier than usual.", "The gap of a halide in r²SCAN is typically 25 to 35% too narrow, by our tests.", "With spin–orbit coupling a gap in r²SCAN is usually too narrow, so it needn't be nearer the real one than the gap without."], "caution": "Some of these results are doubtful; see the notes after them.", "values": {"electron_mass_mₑ": 0.47, "electron_masses_by_direction_mₑ": {"in the ab plane": 0.46, "along c": 0.5}, "electron_density_of_states_mass_mₑ": 0.47, "effective_density_of_conduction_states_at_300_K_per_cm3": 8e+18, "conduction_bottom_at": "Γ", "distance_to_the_next_conduction_band_eV": 1.6, "hole_mass_mₑ": 9.0, "hole_masses_by_direction_mₑ": {"in the ab plane": 6.0, "along c": "over 50"}, "hole_density_of_states_mass_mₑ": 25, "effective_density_of_valence_states_at_300_K_per_cm3": 3.1e+21, "valence_top_at": "Γ", "distance_to_the_next_valence_band_eV": 0.0}, "structure": {"cell": {"a": 5.94, "c": 21.237}, "sites": [["Fr", "3a", 0, 0, 0], ["Ba", "3a", 0, 0, 0.2158], ["Ba", "3a", 0, 0, 0.4242], ["Zn", "3a", 0, 0, 0.6098], ["Zn", "3a", 0, 0, 0.8251], ["F", "9b", 0.1578, 0.8422, 0.5444], ["F", "9b", 0.1621, 0.8379, 0.3186], ["F", "9b", 0.168, 0.832, 0.7814]], "relaxed_in": "r²SCAN", "starting_structure": "a guess, made by putting other elements into another crystal's structure, with its cell estimated from like compounds, by learned potentials and a fit to DFT's volumes"}, "ground_state": {"method": "r²SCAN", "program": "dft", "energy_above_hull_meV_per_atom": 30, "magnetic_order": "none"}, "notes_on_the_results": {"notes": ["Holes, whose edge lies at Γ: 6.03 mₑ in the ab plane and 400 along c, with a harmonic mean of 8.97. Their density-of-states mass, with all bands and valleys, is 24.8 mₑ. Two bands meet at the edge, to within 5 meV.", "With spin–orbit coupling the valence top is at a point near k = (0, 0, 1.34), so the holes' masses may differ from these."], "on_the_method": {"known_error": "We have no test on bands as narrow as its holes', whose masses depend strongly on the functional, and whose real carriers often hop as small polarons, while in our tests the electrons' masses of 12 semiconductors were 8% off HSE06's."}}, "run_times": {"this_property": ["r²SCAN single point with band energies (14 atoms, 50 k-points, bands at 32 k-points): 15 s on 4 vCPUs (AMD EPYC).", "r²SCAN single point with band energies, 4 runs (14 atoms, 50 k-points): from 13 s (bands at 128 k-points) to 47 s (bands at 320 k-points) on 16 vCPUs, summing to 2.2 min.", "BoltzTraP2, band interpolation and Boltzmann transport (14 atoms, 5 bands, 323 irreducible k-points): 5 s on 4 vCPUs (Intel Xeon).", "Together these used 37 vCPU-minutes."]}}